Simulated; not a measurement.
{"reaction": "Ru(cymene) + Si(NH2)4 → RuH(NHSi(NH2)3)(cymene)", "site": "Si(NH2)4 stands for an amino group. The surface is silicon nitride.", "fragment": "Ru(cymene) is a fragment of the precursor Ru(cymene)(chd), and the cost of making it is left out.", "what": "Oxidative addition. It breaks H–N, and makes Ru–H and Ru–N.", "abbreviations": {"cymene": "p-cymene, C10H14", "chd": "1,3-cyclohexadiene, C6H8"}, "about": "In area-selective deposition, unwanted growth often starts at a few sites or flaws of the surface that should stay bare. This is one first reaction at such a site, of a precursor, a fragment of one, an inhibitor, a co-reactant or a by-product. The second reactant is a small molecule that stands for one site of a surface, and its other groups only cap the bonds that would go on into the solid. It's free in the gas, so it lacks the solid's stiffness, crowding and neighbouring sites, and a cap that bends round and binds can set a value or a trend. Each molecule is taken as a monomer, though some dimerise, as many of Al's do. The entropies and rates are those of two free molecules, so they don't give a chance of sticking to a surface. The reaction was listed by rule, so the same pair may react faster in another way, and its molecules may never have been made. A complex may be held by a cap, and needn't be the lowest. Formulas show which atoms were joined at the start, and no multiple bonds.", "method": {"program": "PySCF 2.15.1, in Gaussian basis sets with density fitting. Elements beyond Kr have scalar-relativistic core potentials, and lighter ones no relativity.", "search": "The learned potential OrbMol-v2 searched each molecule's shapes, conformers and spins. It sought the path from random guesses with the bonds half made, and by drawing the free molecules together, and followed each saddle down on both sides. Isomers of one complex are taken to interconvert freely.", "structures": "The lowest few forms of each molecule and the lowest path's saddles were relaxed in ωB97X-D3(BJ), in def2-TZVP with def2-SVP on C and H. So were that path's intermediates, and the reactants' complex and the deepest one where the potential binds them by over 34 kJ/mol, in one whole spin. That functional also gave the harmonic vibrations (by finite differences), the dipoles, the Mayer bond orders and the Hirshfeld charges, whose free atoms are spherical, spin-restricted Hartree–Fock ones. A structure that is marked as repeated is ωB97X-V's instead, as are its vibrations.", "energies": "Single points on those structures in def2-TZVPD, with no counterpoise correction. ωB97M-V is the main method, and each molecule has the spin that is lowest in it. Open shells are unrestricted, and so is a singlet saddle, pair's complex or molecule with a partly filled d shell, where ωB97X-D3(BJ) finds that lower. Those states were tested for stability only in that functional, from which the others start. The d⁰ molecules of Cr, Ru and Os were tested too, unless a doubt says otherwise, but are taken as open shells only where all four functionals prefer that by 8 kJ/mol or more, since exact exchange favours it. Other singlet molecules are restricted and untested. r²SCAN has no exact exchange, and usually puts barriers too low. Spin–orbit coupling is left out, but for the levels of free O, OH and halogen atoms, which are from separate first-order PBE0 runs in our DFT code.", "thermal_terms": "Ideal gases at 1 bar, of rigid rotors with unscaled harmonic vibrations, each in one conformer. The entropy of modes under about 100 cm⁻¹ is damped by Grimme's formula. All the methods share these terms.", "rates": "Transition-state theory from the free reactants over each saddle, with Eckart's tunnelling. That is in series with their meeting, as hard spheres 5 Å across, and with the products' parting, by detailed balance with such a meeting (or for a single product, with its falling apart at kT/h). They're forward rates, in the limit of high pressure, with any complex in a steady state. An error of 10 kJ/mol changes one eightfold at 300 °C. The shared entropies' error can be tenfold too, and isn't in the spread."}, "known_errors": ["Against measurements on small molecules, ωB97M-V missed three of our five marks. Its reaction enthalpies are off by 7 kJ/mol on average (8%) in 27 cases with no transition metal, which passed, and by 20 (24%) in 14 with one, which missed. Its 16 rates of abstraction are off threefold on average, which passed. Its 12 other rates are off twentyfold, and their changes between like cases by 106%, which missed. The worst are its only two of transition metals: Ti(NMe2)4 with NH3 is ten million times too slow, for no known reason, and Fe(CO)4 with H2, which changes spin, 20,000 times too fast. Its 20 activation energies are off by 7 kJ/mol (42%), which missed. In that order CCSD(T), which lacks that Ti case, is off by 6%, 16%, elevenfold, eightfold and 21%. Four more cases have no calculated rate. Nearly all the rates are of silanes and germanes, and none is of Mo, W, Ru, Rh or Ir, nor of an exchange between centres, a silylation, an addition to an oxo or a transfer of O.", "In 47 random cases with a rate, most of them small, a separate search from other random starts gave one over ten times higher in 1 (2%), by 300,000 times, and over ten times lower in 2.", "DFT refines only the potential's lowest saddle for a stage, unless that fails. ", "No site's model was checked against a measurement on a surface. So a small difference between two sites may be chance."], "molecules": {"Ru(cymene)": {"repeated": "So it was repeated in ωB97X-V, which gave any structure and vibrations here. ", "spin": "triplet", "other_spins_over_it_kJ_mol": {"singlet, as one determinant that mixes spins (⟨S²⟩ is 1.01 in ωB97M-V), so the pure spin's gap can be twice this": {"ωB97M-V": 33.0, "PW6B95-D3(BJ)": 28.9, "PBE0-D3(BJ)": 31.7, "r²SCAN-D4": 36.2}}, "charges_e": ["Ru +0.19"], "dipole_D": 0.45, "symmetry_number": 1}, "Si(NH2)4": {"spin": "singlet", "reacting_bonds": ["H–N 1.01 Å, order 0.95"], "dipole_D": 0.01, "symmetry_number": 4}, "RuH(NHSi(NH2)3)(cymene)": {"spin": "singlet", "reacting_bonds": ["Ru–H 1.61 Å, order 0.88", "Ru–N 2.11 Å, order 0.65"], "charges_e": ["Ru +0.34"], "dipole_D": 1.89, "symmetry_number": 1}}, "the_parted_bond_in_the_product": "H–N 2.56 Å, order 0.00", "reaction_enthalpy_at_298_K_kJ_mol": {"ωB97M-V": -201.0, "PW6B95-D3(BJ)": -201.6, "PBE0-D3(BJ)": -202.9, "r²SCAN-D4": -229.8, "range": "28.8 kJ/mol, 14% of their mean size", "signs": "agree"}, "of_which_zero_point_kJ_mol": 7.2, "reaction_entropy_at_298_K_J_mol_K": -212.4, "ωB97M-V_reaction_free_energy_at_1_bar_kJ_mol": {"100 °C": -120.9, "200 °C": -98.5, "300 °C": -76.0, "400 °C": -53.6}, "paths": [{"whole_spin": "singlet", "tries": 112, "path": "The lowest found. A lower one may exist.", "stages": [{"saddle_between": "the reactants' complex and the product, by descents on the potential, whose saddle is like this one", "imaginary_mode_cm-1": "1218i", "enthalpy_over_the_free_reactants_at_298_K_kJ_mol": {"ωB97M-V": -82.8, "PW6B95-D3(BJ)": -89.5, "PBE0-D3(BJ)": -94.1, "r²SCAN-D4": -114.6, "range": "31.8 kJ/mol, 33% of their mean size", "signs": "agree"}, "of_which_zero_point_kJ_mol": -0.9, "entropy_at_298_K_J_mol_K": -206.8, "parting": ["H–N 1.31 Å, order 0.37"], "forming": ["Ru–H 1.67 Å, order 0.59", "Ru–N 2.19 Å, order 0.39"], "other_bonds_between_the_two": ["Ru–Si 2.70 Å, order 0.13", "Ru–N 2.19 Å, order 0.43"], "charge_on_the_first_reactants_atoms_e": 0.06, "structure_Å": "Ru 0.00 0.00 0.00; C 1.94 -1.91 2.32; H 1.50 -1.49 3.24; H 1.45 -2.87 2.11; H 3.00 -2.11 2.53; C 1.78 -0.96 1.16; C 1.71 0.45 1.33; H 1.67 0.85 2.35; C 1.69 1.37 0.24; H 1.66 2.44 0.45; C 1.68 0.91 -1.10; C 1.74 1.84 -2.30; H 1.29 1.29 -3.14; C 3.21 2.13 -2.65; H 3.28 2.76 -3.55; H 3.70 2.68 -1.82; H 3.77 1.21 -2.82; C 0.94 3.12 -2.11; H -0.09 2.89 -1.80; H 0.91 3.70 -3.05; H 1.39 3.77 -1.34; C 1.63 -0.51 -1.29; H 1.55 -0.91 -2.30; C 1.63 -1.41 -0.18; H 1.57 -2.49 -0.38; N -1.75 -1.91 2.22; H -2.24 -2.76 2.45; H -0.76 -2.01 2.32; Si -2.35 -0.95 0.93; N -1.81 -1.04 -0.67; H -1.24 0.06 -1.11; H -1.68 -1.88 -1.21; N -4.05 -1.13 1.02; H -4.63 -0.90 0.24; H -4.56 -1.16 1.89; N -1.68 0.68 1.23; H -2.16 1.47 0.82; H -1.48 0.89 2.20"}]}, {"whole_spin": "triplet", "tries": 224, "path": "The lowest found. A lower one may exist.", "stages": [{"saddle_between": "the reactants' complex and the product, by descents on the potential, whose saddle is like this one", "imaginary_mode_cm-1": "1170i", "enthalpy_over_the_free_reactants_at_298_K_kJ_mol": {"ωB97M-V": 4.1, "PW6B95-D3(BJ)": -0.2, "PBE0-D3(BJ)": -9.2, "r²SCAN-D4": -39.8, "range": "43.9 kJ/mol, 329% of their mean size", "signs": "differ"}, "of_which_zero_point_kJ_mol": -8.8, "entropy_at_298_K_J_mol_K": -170.3, "parting": ["H–N 1.49 Å, order 0.35"], "forming": ["Ru–H 1.65 Å, order 0.60", "Ru–N 2.04 Å, order 0.58"], "charge_on_the_first_reactants_atoms_e": 0.12, "spin_on_them": 1.64, "structure_Å": "Ru 0.00 0.00 0.00; C -0.33 0.93 -3.33; H -1.39 1.22 -3.24; H 0.29 1.83 -3.21; H -0.17 0.53 -4.35; C 0.03 -0.11 -2.30; C -0.95 -0.99 -1.77; H -1.99 -0.91 -2.11; C -0.60 -1.96 -0.79; H -1.37 -2.62 -0.38; C 0.75 -2.08 -0.33; C 1.08 -3.15 0.70; H 0.17 -3.28 1.31; C 2.22 -2.75 1.64; H 2.30 -3.47 2.47; H 3.19 -2.74 1.12; H 2.06 -1.75 2.05; C 1.38 -4.48 -0.01; H 0.54 -4.79 -0.65; H 1.57 -5.28 0.73; H 2.27 -4.38 -0.65; C 1.73 -1.22 -0.87; H 2.76 -1.28 -0.52; C 1.36 -0.22 -1.80; H 2.12 0.48 -2.17; N 1.55 3.32 2.90; H 1.28 3.98 2.20; H 2.19 3.73 3.57; Si 1.73 1.66 2.48; N 0.32 1.32 1.52; H 0.06 -0.14 1.65; H -0.52 1.77 1.87; N 3.03 1.09 1.51; H 2.92 1.08 0.51; H 3.99 1.22 1.80; N 1.97 0.89 4.00; H 2.28 -0.06 4.03; H 1.40 1.13 4.79"}], "lowest_complexes_found": [{"what": "the reactants' complex", "enthalpy_over_the_free_reactants_at_298_K_kJ_mol": {"ωB97M-V": -110.3, "PW6B95-D3(BJ)": -107.8, "PBE0-D3(BJ)": -113.1, "r²SCAN-D4": -125.0, "range": "17.2 kJ/mol, 15% of their mean size", "signs": "agree"}, "entropy_at_298_K_J_mol_K": -171.4, "parting": ["H–N 1.01 Å, order 0.93"], "forming": ["Ru–H 2.70 Å, order 0.00", "Ru–N 2.24 Å, order 0.36"], "charge_on_the_first_reactants_atoms_e": -0.1, "spin_on_them": 1.91}]}], "rates": {"whole_spin": "singlet", "°C": [100, 200, 300, 400], "log10_rate_constant_cm3_per_molecule_and_s": {"ωB97M-V": [-9.6, -9.5, -9.9, -10.7], "PW6B95-D3(BJ)": [-9.6, -9.5, -9.6, -10.2], "PBE0-D3(BJ)": [-9.6, -9.5, -9.5, -10.0], "r²SCAN-D4": [-9.6, -9.5, -9.5, -9.5], "range": [0.0, 0.0, 0.4, 1.2]}, "ωB97M-V_log10_chance_per_collision": [0.0, 0.0, -0.4, -1.3], "ωB97M-V_limited_at_300_°C_by": "a saddle", "ωB97M-V_tunnelling_factor_at_the_highest_saddle": [1.0, 1.0, 1.0, 1.0]}, "doubts": ["Some of these results are doubtful; see the notes after them."], "notes_on_the_results": {"doubts": ["In the product the new group has bent back and binds the metal again (Ru–N 2.15 Å, order 0.49), which lowers its enthalpy and entropy. A surface may not allow that, unless it's by a neighbouring group of the site itself.", "The highest saddle is also held by another of the model's groups (Ru–N 2.19 Å, order 0.43). Unless that is a neighbouring group of the site itself, a surface may not offer it, so the saddle may lie too low.", "The rate is the singlet path's, which the reactants in their lowest spins can reach only by a change of spin. That crossing wasn't calculated, and can make it far slower.", "The triplet path, which the reactants enter with no crossing, gives a log10 rate constant of -15.7 at 300 °C in ωB97M-V, which is what would remain if they never crossed on the way in.", "Its highest saddle lies below the free reactants in electronic energy, where transition-state theory overstates the rate. No barrier was sought on the way into the complex before it."]}, "run_times": ["search over shapes, conformers and spins, with the learned potential OrbMol-v2, 2 runs (25 to 38 atoms): 196 to 581 s each on 16 vCPUs (AMD EPYC).", "ωB97X-D3(BJ) relaxations and vibrations, and single points in four functionals, in PySCF (25 atoms): 4,987 s on 16 vCPUs (AMD EPYC).", "search over shapes, conformers and spins, with the learned potential OrbMol-v2 (13 atoms): 44 s on 4 vCPUs (AMD EPYC).", "ωB97X-D3(BJ) relaxations and vibrations, and single points in four functionals, in PySCF (13 atoms): 249 s on 8 vCPUs (AMD EPYC).", "ωB97X-D3(BJ) relaxations and vibrations, and single points in four functionals, in PySCF (38 atoms): 6,806 s on 32 vCPUs (AMD EPYC).", "search for a reaction's path, with the learned potential OrbMol-v2, 3 runs (38 atoms): 1,114 to 2,108 s each on 16 vCPUs (AMD EPYC, Intel Xeon).", "ωB97X-D3(BJ) saddle search and vibrations, and single points in four functionals, in PySCF, 2 runs (38 atoms): 5,557 to 7,697 s each on 32 vCPUs (AMD EPYC).", "ωB97X-D3(BJ) relaxation of a complex, its vibrations, and single points in four functionals, in PySCF (38 atoms): 8,139 s on 32 vCPUs (AMD EPYC).", "ωB97X-V relaxations and vibrations, and single points in four functionals, in PySCF (25 atoms): 3,333 s on 32 vCPUs (Intel Xeon)."]}